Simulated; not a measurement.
{"formula": "V2Ni3Ru3", "space_group": "Pmmm", "property": "magnetic ground state among collinear orders", "method": {"name": "r²SCAN", "program": "dft", "known_error": "On metals of V to Ni other than oxides and halides in our tests, it told rightly whether a magnet has a net moment or is an antiferromagnet in 82 of 96, made strong magnets' net moments 14% too large on average, and gave moments to 13 of 22 that have no magnetic order. Its competing phases and elements may have used any of our builds. Put on one zero, their energies agreed within 0.13 meV per atom in nine of ten, but about one magnetic run in fifty ended in another state."}, "notes": ["The moments are spins alone, and a site's is that within a sphere whose radius is about 0.4 of its atom's shortest bond.", "A label such as Ni1 counts that element's sites, in the structure's order.", "Plain r²SCAN's moments in the antiferromagnetic metals that we tested were about right where the measured ones are large, but 1 to 2 μB too high where those are about 2 μB or less. Plain r²SCAN also gives moments, small or large, to many metals that have no magnetic order."], "caution": "Some of these results are doubtful; see the notes after them.", "values": {"magnetic_order": "antiferromagnetic", "kind_of_order_is_decided_in_this_method": false, "net_moment_μB_per_formula_unit": 0.0, "site_moments_μB": {"Ni1": [0.23, -0.23], "Ni2": [0.14, -0.14], "Ru1": [0.09, -0.09]}, "list_of_orders": [{"order": "the ground state's order (spins opposed in none of the Ni1–Ni1 pairs at 3.67 Å and all at 7.04 Å)", "energy_meV_per_magnetic_atom": -0.8}, {"order": "parallel spins", "energy_meV_per_magnetic_atom": 0}, {"order": "spins opposed in all of the Ni1–Ni1 pairs at 3.67 Å and all at 7.04 Å", "energy_meV_per_magnetic_atom": 0.5}, {"order": "no moments", "energy_meV_per_magnetic_atom": 0.9}]}, "structure": {"cell": {"a": 3.672, "b": 3.768, "c": 7.037}, "sites": [["V", "2q", 0, 0, 0.2472], ["Ni", "1e", 0, 0.5, 0], ["Ni", "2t", 0.5, 0.5, 0.2442], ["Ru", "1b", 0.5, 0, 0], ["Ru", "1d", 0.5, 0, 0.5], ["Ru", "1g", 0, 0.5, 0.5]], "relaxed_in": "r²SCAN", "starting_structure": "a guess, made by putting other elements into a known structure and scaling its cell"}, "ground_state": {"method": "r²SCAN", "program": "dft", "energy_above_hull_meV_per_atom": 23}, "notes_on_the_results": {"notes": ["By their coarse meshes of k-points, the list's energies can be several meV off.", "The magnetic order is undecided, since the lowest states are too close to rank with confidence. One of them has a net moment of 0.4 μB per formula unit, and the values are for another. Spins are parallel out to 3.44 Å, and opposed in all of the Ni2–Ni2 pairs at 3.60 Å and in none of the Ni1–Ni1 pairs at 3.67 Å. The spins form (001) layers 1.7 to 3.6 Å apart, three up and three down. DFT often gives a metal weak moments that the real one lacks, so this one's may not be real.", "This is the lowest state found from nine collinear starts. The list's distances and energies, per Ni, are from rougher runs with fewer k-points, on the structure relaxed from parallel spins. With the full k-points, and relaxed only where that promised a gain, this state lies 0.5 meV per Ni below parallel spins. Relaxing this order promised next to no gain, so its structure is the one to which the parallel start relaxed."]}}